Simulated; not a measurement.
{"formula": "FrHBr2", "space_group": "C2/c", "property": "orbital make-up of the electronic states", "method": {"name": "r²SCAN+rVV10, with Löwdin's projections of the states", "program": "our DFT code", "known_error": "In our tests on 61 crystals, our DFT code and VASP agreed within 0.05 eV on a centre and 1 point on a share nine times in ten, but another choice of orbitals often changes a share by 10 to 60% of itself, and typically moves a centre by 0.1 eV, or by 0.3 for an early metal's d and 0.7 for a metal's p."}, "notes": ["Our DFT code projects the states on free atoms' orbitals, made orthogonal by Löwdin's method, and our own script averages over energy, so counts and shares are approximate.", "A shell's centre is the mean energy of the middle 80% of its filled states, over all its element's atoms, and its marks are the means around their 10% and 90% points. Its count includes its share of the bonds, so a formally empty shell has one too.", "Energies are from the valence-band top, and states are counted down to −12 eV, or −17 for Br 4p. A shell may have gaps between its marks, so its centre is a mean and needn't be a level. Weight in a distant band can pull a mark far out, and the centre too.", "The shares of the highest filled and the lowest empty state are means over any states that are degenerate with them. Those within 0.3 eV can differ, since a flatter band nearby can outweigh that state.", "These states are calculated without spin–orbit coupling, which would split Br 4p.", "The remaining notes are on the crystal's structure and ground state.", "Nearly all the compounds of Fr from which the hull is built are copies of like elements' compounds, so a missing competing phase is likelier than usual.", "The gap of a halide in r²SCAN+rVV10 is typically 25 to 35% too narrow, by our tests."], "caution": "Some of these results are doubtful; see the notes after them.", "values": {"filled_shells": {"H 1s": {"electrons_per_atom": 0.6, "centre_eV": -4.36, "lower_mark_eV": -5.3, "upper_mark_eV": -4.1}, "Br 4p": {"electrons_per_atom": 5.5, "centre_eV": -0.72, "lower_mark_eV": -3.3, "upper_mark_eV": -0.2}}, "shares_within_0.3_eV_of_the_valence_band_top_percent": {"Br 4p": 98, "the rest": 2}, "shares_within_0.3_eV_of_the_conduction_band_bottom_percent": {"H 1s": 4, "Br 4p": 3, "the rest": 93}, "shares_of_the_highest_filled_state_percent": {"Br 4p": 99, "the rest": 1}, "shares_of_the_lowest_empty_state_percent": {"H 1s": 3, "Br 4p": 2, "the rest": 95}}, "structure": {"cell": {"a": 11.78, "b": 5.929, "c": 10.434, "beta": 120.33}, "sites": [["Fr", "4c", 0.25, 0.25, 0], ["H", "4a", 0, 0, 0], ["Br", "8f", 0.1033, 0.2192, 0.5922]], "relaxed_in": "r²SCAN+rVV10", "starting_structure": "a guess, made by putting other elements into another crystal's structure, with its cell estimated from like compounds, by learned potentials and a fit to DFT's volumes"}, "ground_state": {"method": "r²SCAN+rVV10", "program": "our DFT code", "energy_above_hull_meV_per_atom": 16, "magnetic_order": "none"}, "notes_on_the_results": {"notes": ["The rest of the states lies in shells that aren't named, such as most elements' outer s, or in no orbital, as between the atoms. At the conduction-band bottom it is so large that the named shells are a poor description. Most metals' empty p shells aren't projected on, so their neighbours' counts and shares take in part of that weight."]}, "run_times": {"this_property": ["Our DFT code, r²SCAN+rVV10 single point with density of states (8 atoms, 5×5×5 k-mesh, 11×11×11 k-mesh for the density of states): 29 s on 16 vCPUs (Intel Xeon)."]}}